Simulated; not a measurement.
{"material": "amorphous Ge₁₇Sb₁₇Te₆₆", "family": "chalcogenide glasses", "design": {"Ge": 17, "As": 0, "Sb": 17, "Si": 0, "Ga": 0, "chalcogens": {"Te": 100}}, "nominal_atomic_percent": {"Ge": 17, "Sb": 17, "Te": 66.0}, "method": "One small cell of this glass, which a learned potential quenched from the melt. r²SCAN-D3 in the DFT code relaxed the atoms without spin, in a cell whose volume the potential had set, and HSE06 was run on the result. A gap lies between a cell's highest filled and lowest empty levels at Γ. The gap without tail states leaves about four orbitals per hundred atoms out of each band. The formation energy is from the elements' crystals, with no correction. The quench is many orders of magnitude faster than any real melt's, and the glass has no hydrogen or pores, so a deposited film may be denser or lighter. This composition may crystallise or unmix when it is really melted. In tests r²SCAN-D3 lowered the potential's resting cells by 20 to 75 meV/atom, so the potential's structures are approximate.", "check_against_measurements": "None of these values has been checked against measurements.", "atoms_in_the_cell": {"Ge": 14, "Sb": 14, "Te": 54}, "shows_crystalline_order": false, "formation_energy_ev_per_atom": 0.02, "r2scan_gap_ev": 0.317, "r2scan_gap_without_tail_states_ev": 0.806, "hse06_gap_ev": 0.531, "hse06_gap_without_tail_states_ev": 1.082, "relaxation": {"converged": true, "steps": 14, "energy_change_ev": -2.461, "largest_force_left_ev_per_angstrom": 0.045}, "structure_from_the_learned_potential": {"cubic_cell_side_angstrom": 14.086, "positions_angstrom": {"Ge": [[0.132, 6.144, 0.429], [1.193, 10.551, 2.453], [0.716, 2.691, 0.711], [6.135, 5.178, 3.943], [3.65, 5.127, 8.411], [5.145, 9.894, 0.774], [0.398, 9.645, 4.697], [11.386, 7.956, 10.49], [7.694, 5.483, 0.614], [8.084, 2.496, 8.871], [6.322, 9.346, 5.477], [10.682, 9.241, 6.933], [4.717, 2.336, 5.526], [9.398, 6.011, 8.215]], "Sb": [[6.087, 11.309, 11.421], [13.316, 6.212, 7.288], [3.788, 11.971, 5.129], [10.582, 0.981, 5.914], [0.377, 1.801, 5.454], [4.021, 4.281, 0.84], [11.145, 8.432, 0.362], [1.936, 3.759, 11.393], [6.567, 13.674, 7.195], [3.281, 8.865, 7.8], [9.777, 13.358, 10.064], [11.269, 2.118, 2.021], [2.552, 12.474, 13.461], [7.337, 1.779, 1.439]], "Te": [[6.406, 13.074, 4.034], [9.697, 3.281, 12.138], [1.325, 11.108, 6.703], [5.642, 8.752, 12.447], [8.017, 9.663, 1.826], [4.759, 1.825, 2.9], [8.982, 8.542, 9.118], [13.006, 13.577, 6.04], [7.352, 2.409, 6.282], [3.027, 12.099, 10.59], [2.289, 12.905, 2.908], [13.0, 8.883, 8.394], [12.105, 6.505, 2.118], [2.263, 9.446, 10.377], [2.845, 1.795, 13.517], [11.974, 10.236, 4.268], [0.94, 0.652, 9.637], [9.226, 12.437, 7.39], [11.569, 5.371, 9.79], [13.116, 12.015, 12.317], [0.934, 7.16, 5.099], [10.676, 1.915, 8.997], [13.202, 4.015, 13.142], [13.678, 0.641, 1.829], [3.011, 5.969, 12.819], [13.323, 8.313, 12.612], [1.479, 4.482, 2.477], [4.185, 9.311, 3.956], [3.44, 4.638, 5.812], [13.287, 0.712, 11.822], [9.885, 0.87, 13.446], [8.284, 10.911, 4.474], [9.37, 6.675, 13.008], [9.925, 14.055, 3.258], [7.307, 6.926, 5.656], [7.529, 4.823, 9.966], [12.072, 3.298, 4.748], [6.538, 3.482, 13.319], [5.392, 12.59, 13.947], [5.641, 6.792, 1.757], [1.443, 6.181, 9.447], [9.078, 11.978, 0.523], [12.781, 11.149, 1.649], [10.844, 6.762, 5.774], [2.322, 9.648, 0.16], [0.117, 2.84, 8.09], [8.549, 4.076, 2.746], [6.838, 0.469, 10.08], [3.424, 0.489, 6.874], [5.339, 7.011, 8.962], [12.308, 11.813, 9.662], [5.59, 10.617, 7.759], [4.251, 3.055, 9.841], [8.997, 10.868, 12.043]]}}, "structure_relaxed_by_dft": {"cubic_cell_side_angstrom": 14.086, "positions_angstrom": {"Ge": [[0.187, 6.141, 0.538], [1.204, 10.526, 2.242], [0.702, 2.578, 0.845], [5.91, 5.103, 3.866], [3.642, 5.003, 8.584], [5.589, 10.045, 1.116], [0.432, 9.484, 4.446], [11.426, 8.279, 10.368], [7.231, 5.449, 0.466], [7.96, 2.629, 9.102], [6.317, 9.094, 5.448], [10.784, 9.169, 6.758], [4.383, 2.275, 5.853], [9.395, 5.953, 8.053]], "Sb": [[6.39, 11.309, 11.542], [13.261, 6.121, 7.234], [3.829, 11.963, 5.077], [10.468, 1.164, 6.156], [0.326, 1.741, 5.623], [3.907, 4.195, 0.899], [11.457, 8.64, 0.17], [1.924, 3.607, 11.458], [6.59, 13.682, 7.346], [3.098, 8.853, 7.472], [10.003, 13.466, 10.102], [11.394, 2.424, 2.103], [2.755, 12.234, 13.365], [7.584, 1.716, 1.254]], "Te": [[6.415, 13.257, 4.077], [9.786, 4.246, 12.265], [1.342, 10.993, 6.474], [6.088, 8.815, 12.805], [8.211, 9.594, 1.903], [4.774, 1.566, 3.365], [8.8, 8.585, 8.58], [12.757, 13.586, 6.028], [7.117, 2.4, 6.527], [3.214, 11.925, 10.572], [2.402, 12.813, 2.719], [13.106, 8.839, 8.243], [12.053, 6.71, 2.003], [2.476, 9.094, 10.232], [2.834, 1.729, 13.611], [11.992, 10.252, 4.121], [0.867, 0.732, 9.982], [9.182, 12.46, 7.527], [11.606, 5.683, 9.687], [13.192, 11.64, 11.956], [0.968, 7.033, 4.915], [10.618, 2.324, 8.888], [13.305, 3.885, 13.209], [13.551, 0.638, 2.03], [3.076, 5.826, 12.841], [13.406, 7.977, 12.338], [1.239, 4.379, 2.626], [4.139, 9.13, 4.071], [3.28, 4.675, 5.947], [13.254, 0.409, 12.171], [9.829, 1.377, 13.517], [8.22, 10.67, 4.439], [8.846, 6.795, 12.948], [9.696, 0.392, 3.105], [7.259, 6.676, 5.554], [7.529, 5.048, 10.237], [12.008, 3.339, 4.945], [6.181, 3.401, 13.25], [5.578, 12.719, 13.894], [5.33, 6.793, 1.763], [1.48, 6.144, 9.576], [9.547, 12.734, 0.414], [12.784, 11.074, 1.465], [10.931, 6.714, 5.671], [2.471, 9.507, 0.159], [14.044, 2.791, 8.285], [8.396, 4.178, 2.503], [6.94, 0.447, 10.231], [3.097, 0.267, 6.929], [5.488, 6.731, 8.986], [12.429, 11.918, 9.303], [5.561, 10.334, 7.694], [4.189, 2.793, 9.751], [9.318, 11.253, 12.053]]}}, "run_times": ["a learned potential's quench at 0.5 K/ps in LAMMPS, 4 melts to a run, 4 runs (400 atoms): 5,515 to 7,130 s each on 4 vCPUs (AMD EPYC).", "a learned potential's quench of 6 small cells in LAMMPS (82 atoms): 229 s on 4 vCPUs (AMD EPYC).", "r²SCAN-D3 relaxation, 6 runs (82 to 83 atoms): 209 to 888 s each on 16 vCPUs (AMD EPYC, Intel Xeon).", "r²SCAN-D3 single point, 6 runs (82 to 83 atoms): 11 to 25 s each on 16 vCPUs (AMD EPYC, Intel Xeon).", "HSE06 single point, 6 runs (82 to 83 atoms): 39 to 93 s each on 16 vCPUs (AMD EPYC, Intel Xeon)."]}